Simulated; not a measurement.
{"material": "R-3m CuInO₂(11-20) on F-43m GaAs(110)", "family": "junctions of semiconductors and insulators", "design": {"substrate": "GaAs", "film": "CuInO2", "fit": 1}, "method": "One abrupt interface between two stoichiometric slabs in vacuum, at 0 K, with the film strained to the substrate. Indices are on the axes of each space group's standard setting. Each crystal was relaxed beforehand in r²SCAN+rVV10 in VASP. The learned potential PET-MAD ranked its faces and endings, and with D3 chose the arrangement, and but for magnetic metals and some other magnets set the film's thinning and inner displacements and each slab's far face, which DFT holds as they are. r²SCAN+rVV10 in our DFT code (PAW, 480 eV, dipole correction) relaxed up to 6 Å on each side of the interface, and the same atoms of each slab alone, for up to three pairs of endings. The values are those of the pair with the highest work of separation less the cost of its two cuts, which is the potential's less what the bare slabs gain in DFT. Band edges are those of the unstrained bulk crystals in HSE06, plus any spin–orbit shift from r²SCAN in VASP, lined up by the atoms' potentials in each slab's middle, and followed to the interface along any field there.", "check_against_measurements": {"summary": "The valence offsets were compared with published measurements on 103 pairs, whatever face was measured, and the conduction offsets on 40, many of them derived from measured gaps. They were 0.91 and 0.93 eV off (root mean square). Half of the valence offsets were within 0.38 eV, but 19 missed by over 1 eV, and the worst by 3.9 eV. Sorted afterwards, those with a face that is said to be made neutral by a partly filled plane, or with a warning of a field, did no better than predicting no change, and those with a gap of over 6 eV were about 1.2 eV off. The work and the dipole are unchecked. About a fifth of the library was added after this comparison: most of its magnets, ordered alloys and semimetals, every crystal of over 24 atoms, and those with Pr, Nd or a noble gas.", "properties": {"valence offset": {"bar": "missed, with a mean error in a change of 0.92 eV, against a bar of 0.35 and 1.76 for predicting no change", "least_change_taken_as_resolved": "0.95 eV"}, "conduction offset": {"bar": "missed, with a mean error in a change of 0.70 eV, against a bar of 0.35 and 1.42 for predicting no change", "least_change_taken_as_resolved": "0.95 eV"}}}, "known_limit": "Our DFT code often warns that a k-mesh, which is shifted off Γ, lacks the crystal's symmetry. For 107 bulk crystals with that warning, the HSE06 gaps were within 0.1 eV of VASP's. Its effect on the slabs is untested.", "warnings": ["Nothing tests how far the two crystals would react in time, or whether this interface could be grown. Other faces, endings or oxygen contents can give very different values."], "substrate": {"formula": "GaAs", "space_group": "F-43m", "lattice_lengths_A": [5.65, 5.65, 5.65], "face": "(110)", "cells_in_the_ending": 1, "outer_planes_before_relaxing": "GaAs, GaAs at 2.0 Å", "on_the_relaxed_bare_face": "each element's outermost atom lies at a depth of 0.0 Å for As and 0.7 Å for Ga", "hse06_gap_eV": 1.31, "r2scan_rvv10_gap_without_spin_orbit_coupling_eV": 1.02, "spin_orbit_coupling_included": true, "bare_ionisation_energy_eV": 5.17, "bare_electron_affinity_eV": 3.86}, "film": {"formula": "CuInO2", "space_group": "R-3m", "lattice_lengths_A": [3.299, 3.299, 17.358], "face": "(11-20)", "cells_in_the_ending": 1, "outer_planes_before_relaxing": "CuInO₂, CuInO₂ at 1.6 Å", "on_the_relaxed_bare_face": "each element's outermost atom lies at a depth of 0.0 Å for O, 0.1 Å for Cu and 0.2 Å for In", "note": "The lattice lengths are the unstrained crystal's, and the bare levels the strained film's.", "hse06_gap_eV": 1.69, "r2scan_rvv10_gap_without_spin_orbit_coupling_eV": 0.66, "spin_orbit_coupling_included": true, "bare_ionisation_energy_eV": 5.39, "bare_electron_affinity_eV": 3.7}, "fit": "2 cells of CuInO₂(11-20) on 3 of GaAs(110), with [2-201] along [1-1-2], in 67.7 Å² and 184 atoms; the film is strained by +4.9% and −2.4% in the plane and −0.4% along its normal", "values": {"valence_offset_eV": -0.88, "conduction_offset_eV": -0.5, "work_of_separation_J_per_m2": 1.29, "shortest_distance_across_A": 1.94, "interface_dipole_eV": -0.66, "alignment": "staggered (type II), with the lower conduction edge in CuInO₂ and the higher valence edge in GaAs"}, "standard_errors": {}, "definitions": {"valence_offset_eV": "The film's valence edge less the substrate's.", "conduction_offset_eV": "The film's conduction edge less the substrate's.", "work_of_separation_J_per_m2": "The energy to part the interface into two relaxed slabs, with the film still strained.", "shortest_distance_across_A": "The shortest distance between an atom of the substrate and one of the film.", "interface_dipole_eV": "How far joining raises the film's levels against the substrate's, from where a common vacuum level puts them."}, "search": ["the learned potential PET-MAD, with D3's dispersion, relaxed 32 placings, and has a work of separation of 1.16 J/m² for this one", "GaAs ends, before relaxing and in one cell of its face, in GaAs, GaAs at 2.0 Å", "CuInO₂ ends, before relaxing and in one cell of its face, in CuInO₂, CuInO₂ at 1.6 Å"], "other_endings": [], "bonding": "shortest distance across 1.94 Å (O–Ga, the film's atom first); contacts within 1.17 times their covalent radii and 0.7 Å of both atoms' shortest: O–Ga 3.0 per nm² at 1.94 Å, Cu–Ga 1.5 per nm² at 2.41 Å, In–As 4.4 per nm² at 2.53–2.81 Å", "structure": {"cell_A": [[3.995, 5.65, 0.0], [-7.99, 5.65, 0.0], [0.0, 0.0, 60.48]], "symbols": "Ga As Ga As Ga As Ga As Ga As Ga As Ga As Ga As Ga As Ga As Ga As Ga As Ga As Ga As Ga As Ga As Ga As Ga As Ga As Ga As Ga As Ga As Ga As Ga As Ga As Ga As Ga As Ga As Ga As Ga As Ga As Ga As Ga As Ga As Ga As Ga As Cu In O O Cu In O O Cu In O O Cu In O O Cu In O O Cu In O O Cu In O O Cu In O O Cu In O O Cu In O O Cu In O O Cu In O O Cu In O O Cu In O O Cu In O O Cu In O O Cu In O O Cu In O O Cu In O O Cu In O O Cu In O O Cu In O O Cu In O O Cu In O O Cu In O O Cu In O O Cu In O O Cu In O O", "substrate_atoms": 72, "positions_from_the_learned_potential_A": [[-2.0, 8.07, 8.2], [-4.0, 6.88, 7.53], [-4.0, 5.66, 9.68], [-6.0, 4.25, 9.78], [-2.0, 8.46, 11.78], [-4.0, 7.04, 11.75], [-3.99, 5.65, 13.76], [-5.99, 4.24, 13.76], [-2.0, 8.47, 15.76], [-3.99, 7.06, 15.76], [-3.99, 5.65, 17.76], [-5.99, 4.24, 17.76], [-2.0, 8.47, 19.75], [-3.99, 7.06, 19.75], [-3.99, 5.65, 21.75], [-5.99, 4.24, 21.75], [-2.0, 8.47, 23.75], [-3.99, 7.06, 23.75], [-3.99, 5.64, 25.73], [-6.0, 4.26, 25.69], [-2.01, 8.46, 27.61], [-3.97, 7.06, 27.74], [-3.91, 5.52, 29.63], [-6.03, 4.34, 29.46], [-6.0, 8.07, 8.2], [-0.01, 1.23, 7.53], [-0.0, 0.01, 9.68], [1.99, 4.25, 9.78], [-5.99, 8.46, 11.78], [-0.0, 1.39, 11.75], [-7.99, 5.65, 13.76], [2.0, 4.24, 13.76], [2.0, 2.82, 15.76], [0.0, 1.41, 15.76], [0.0, 0.0, 17.76], [2.0, 4.24, 17.76], [2.0, 2.82, 19.75], [0.0, 1.41, 19.75], [-7.99, 5.65, 21.75], [2.0, 4.24, 21.75], [2.0, 2.82, 23.75], [0.0, 1.41, 23.75], [3.97, 5.66, 25.76], [2.0, 4.22, 25.76], [-6.0, 8.45, 27.75], [-0.04, 1.43, 27.78], [-0.06, 0.07, 29.82], [2.0, 4.12, 29.78], [-2.0, 2.42, 8.2], [-0.01, 6.88, 7.53], [-0.0, 5.66, 9.68], [-2.0, 4.25, 9.78], [-2.0, 2.81, 11.78], [-0.0, 7.04, 11.75], [0.0, 5.65, 13.76], [-2.0, 4.24, 13.76], [-2.0, 2.82, 15.76], [0.0, 7.06, 15.76], [0.0, 5.65, 17.76], [-2.0, 4.24, 17.76], [-2.0, 2.82, 19.75], [0.0, 7.06, 19.75], [0.0, 5.65, 21.75], [-2.0, 4.24, 21.75], [-2.0, 2.82, 23.75], [0.0, 7.06, 23.75], [0.02, 5.67, 25.78], [-1.98, 4.26, 25.73], [-1.98, 2.89, 27.73], [0.02, 7.14, 27.77], [0.02, 5.61, 29.67], [-1.93, 4.11, 29.82], [-3.02, 3.4, 52.86], [-7.02, 6.23, 52.82], [1.34, 2.59, 52.95], [-1.38, 4.21, 52.95], [1.98, 6.23, 51.2], [-0.02, 3.4, 51.44], [0.31, 5.58, 51.27], [-0.35, 1.23, 51.26], [-3.01, 3.4, 49.72], [-7.01, 6.23, 49.67], [1.27, 2.8, 49.72], [-1.3, 4.01, 49.71], [1.98, 6.22, 48.07], [-0.01, 3.4, 48.07], [0.28, 5.61, 48.07], [-0.3, 1.19, 48.07], [-3.01, 3.4, 46.43], [-7.01, 6.23, 46.43], [1.27, 2.79, 46.43], [-1.3, 4.01, 46.43], [1.98, 6.22, 44.78], [-0.01, 3.4, 44.78], [0.28, 5.61, 44.78], [-0.3, 1.19, 44.78], [-3.01, 3.4, 43.14], [-7.01, 6.23, 43.14], [1.27, 2.79, 43.14], [-1.3, 4.01, 43.14], [1.98, 6.22, 41.5], [-0.01, 3.4, 41.5], [0.28, 5.61, 41.5], [-0.3, 1.19, 41.5], [-3.01, 3.4, 39.85], [-7.01, 6.23, 39.85], [1.27, 2.79, 39.85], [-1.3, 4.01, 39.85], [1.98, 6.22, 38.21], [-0.01, 3.4, 38.21], [0.28, 5.61, 38.21], [-0.3, 1.19, 38.21], [-3.01, 3.4, 36.57], [-7.01, 6.23, 36.57], [1.27, 2.79, 36.57], [-1.3, 4.01, 36.57], [1.98, 6.24, 34.86], [0.0, 3.42, 34.93], [0.27, 5.62, 34.9], [-0.31, 1.19, 34.9], [-2.89, 3.36, 33.35], [-6.98, 6.21, 33.3], [1.28, 2.75, 33.31], [-1.2, 4.01, 33.23], [-3.92, 6.34, 31.92], [0.12, 3.36, 31.61], [0.3, 5.83, 31.59], [-0.17, 1.13, 31.46], [-5.01, 9.05, 52.86], [-1.02, 6.23, 52.82], [-0.66, 8.24, 52.95], [-3.38, 9.86, 52.95], [-4.01, 6.23, 51.2], [-2.01, 9.05, 51.44], [-5.68, 5.58, 51.27], [-2.34, 6.87, 51.26], [-5.01, 9.05, 49.72], [-1.01, 6.23, 49.67], [-0.73, 8.45, 49.72], [-3.3, 9.66, 49.71], [-4.01, 6.22, 48.07], [-2.01, 9.05, 48.07], [-5.72, 5.61, 48.07], [-2.3, 6.84, 48.07], [-5.01, 9.05, 46.43], [-1.01, 6.23, 46.43], [-0.72, 8.44, 46.43], [-3.3, 9.66, 46.43], [-4.01, 6.22, 44.78], [-2.01, 9.05, 44.78], [-5.72, 5.61, 44.78], [-2.3, 6.84, 44.78], [-5.01, 9.05, 43.14], [-1.01, 6.23, 43.14], [-0.72, 8.44, 43.14], [-3.3, 9.66, 43.14], [-4.01, 6.22, 41.5], [-2.01, 9.05, 41.5], [-5.72, 5.61, 41.5], [-2.3, 6.84, 41.5], [-5.01, 9.05, 39.85], [-1.01, 6.23, 39.85], [-0.72, 8.44, 39.85], [-3.3, 9.66, 39.85], [-4.01, 6.22, 38.21], [-2.01, 9.05, 38.21], [-5.72, 5.61, 38.21], [-2.3, 6.84, 38.21], [-5.01, 9.05, 36.57], [-1.01, 6.23, 36.57], [-0.72, 8.44, 36.57], [-3.3, 9.66, 36.57], [-4.0, 6.24, 34.96], [-1.99, 9.06, 34.95], [-5.7, 5.62, 35.01], [-2.29, 6.84, 34.93], [-5.0, 9.0, 33.39], [-1.01, 6.25, 33.23], [-0.62, 8.44, 33.39], [-3.31, 9.66, 33.34], [2.03, 6.42, 31.83], [-1.91, 9.07, 31.8], [-5.49, 5.55, 32.06], [-2.29, 7.01, 31.73]], "relaxed_positions_A": [[-2.0, 8.07, 8.2], [-4.0, 6.88, 7.53], [-4.0, 5.66, 9.68], [-6.0, 4.25, 9.78], [-2.0, 8.46, 11.78], [-4.0, 7.04, 11.75], [-3.99, 5.65, 13.76], [-5.99, 4.24, 13.76], [-2.0, 8.47, 15.76], [-3.99, 7.06, 15.76], [-3.99, 5.65, 17.76], [-5.99, 4.24, 17.76], [-2.0, 8.47, 19.75], [-3.99, 7.06, 19.75], [-3.99, 5.65, 21.75], [-5.99, 4.24, 21.75], [-2.0, 8.47, 23.75], [-3.99, 7.06, 23.75], [-3.98, 5.64, 25.74], [-6.0, 4.26, 25.69], [-2.01, 8.46, 27.62], [-3.97, 7.05, 27.74], [-3.9, 5.54, 29.67], [-6.03, 4.36, 29.45], [-6.0, 8.07, 8.2], [-0.01, 1.23, 7.53], [-0.0, 0.01, 9.68], [1.99, 4.25, 9.78], [-5.99, 8.46, 11.78], [-0.0, 1.39, 11.75], [-7.99, 5.65, 13.76], [2.0, 4.24, 13.76], [2.0, 2.82, 15.76], [0.0, 1.41, 15.76], [0.0, 0.0, 17.76], [2.0, 4.24, 17.76], [2.0, 2.82, 19.75], [0.0, 1.41, 19.75], [-7.99, 5.65, 21.75], [2.0, 4.24, 21.75], [2.0, 2.82, 23.75], [0.0, 1.41, 23.75], [3.98, 5.65, 25.76], [1.99, 4.21, 25.76], [-5.99, 8.44, 27.76], [-0.03, 1.41, 27.77], [-0.07, 0.06, 29.83], [1.98, 4.12, 29.77], [-2.0, 2.42, 8.2], [-0.01, 6.88, 7.53], [-0.0, 5.66, 9.68], [-2.0, 4.25, 9.78], [-2.0, 2.81, 11.78], [-0.0, 7.04, 11.75], [0.0, 5.65, 13.76], [-2.0, 4.24, 13.76], [-2.0, 2.82, 15.76], [0.0, 7.06, 15.76], [0.0, 5.65, 17.76], [-2.0, 4.24, 17.76], [-2.0, 2.82, 19.75], [0.0, 7.06, 19.75], [0.0, 5.65, 21.75], [-2.0, 4.24, 21.75], [-2.0, 2.82, 23.75], [0.0, 7.06, 23.75], [0.02, 5.67, 25.78], [-1.98, 4.26, 25.73], [-1.96, 2.89, 27.74], [0.03, 7.14, 27.77], [0.01, 5.64, 29.68], [-1.91, 4.12, 29.82], [-3.02, 3.39, 52.86], [-7.02, 6.22, 52.82], [1.34, 2.58, 52.95], [-1.38, 4.21, 52.95], [1.98, 6.22, 51.2], [-0.02, 3.4, 51.45], [0.31, 5.57, 51.27], [-0.35, 1.22, 51.27], [-3.01, 3.4, 49.72], [-7.01, 6.22, 49.67], [1.27, 2.79, 49.72], [-1.3, 4.0, 49.72], [1.98, 6.22, 48.07], [-0.02, 3.4, 48.07], [0.27, 5.61, 48.07], [-0.3, 1.18, 48.07], [-3.01, 3.39, 46.43], [-7.01, 6.22, 46.43], [1.27, 2.78, 46.43], [-1.3, 4.01, 46.43], [1.98, 6.22, 44.78], [-0.02, 3.4, 44.78], [0.27, 5.61, 44.78], [-0.3, 1.18, 44.78], [-3.01, 3.39, 43.14], [-7.01, 6.22, 43.14], [1.27, 2.78, 43.14], [-1.3, 4.01, 43.14], [1.98, 6.22, 41.5], [-0.02, 3.4, 41.5], [0.27, 5.61, 41.5], [-0.3, 1.18, 41.5], [-3.01, 3.39, 39.85], [-7.01, 6.22, 39.85], [1.27, 2.78, 39.85], [-1.3, 4.01, 39.85], [1.98, 6.22, 38.21], [-0.02, 3.4, 38.21], [0.27, 5.61, 38.21], [-0.3, 1.18, 38.21], [-3.01, 3.39, 36.57], [-7.01, 6.22, 36.57], [1.27, 2.78, 36.57], [-1.3, 4.01, 36.57], [1.98, 6.24, 34.86], [-0.0, 3.41, 34.93], [0.27, 5.62, 34.9], [-0.31, 1.19, 34.9], [-2.89, 3.36, 33.34], [-6.98, 6.21, 33.31], [1.29, 2.75, 33.3], [-1.2, 4.0, 33.22], [-3.95, 6.37, 31.93], [0.12, 3.35, 31.61], [0.3, 5.87, 31.59], [-0.17, 1.12, 31.45], [-5.01, 9.04, 52.86], [-1.03, 6.22, 52.82], [-0.66, 8.23, 52.95], [-3.38, 9.85, 52.95], [-4.01, 6.22, 51.2], [-2.01, 9.05, 51.45], [-5.68, 5.57, 51.27], [-2.34, 6.87, 51.27], [-5.01, 9.05, 49.72], [-1.01, 6.22, 49.67], [-0.73, 8.44, 49.72], [-3.3, 9.65, 49.72], [-4.01, 6.22, 48.07], [-2.01, 9.05, 48.07], [-5.72, 5.61, 48.07], [-2.3, 6.83, 48.07], [-5.01, 9.04, 46.43], [-1.01, 6.22, 46.43], [-0.72, 8.43, 46.43], [-3.3, 9.66, 46.43], [-4.01, 6.22, 44.78], [-2.01, 9.05, 44.78], [-5.72, 5.61, 44.78], [-2.3, 6.83, 44.78], [-5.01, 9.04, 43.14], [-1.01, 6.22, 43.14], [-0.72, 8.43, 43.14], [-3.3, 9.66, 43.14], [-4.01, 6.22, 41.5], [-2.01, 9.05, 41.5], [-5.72, 5.61, 41.5], [-2.3, 6.83, 41.5], [-5.01, 9.04, 39.85], [-1.01, 6.22, 39.85], [-0.72, 8.43, 39.85], [-3.3, 9.66, 39.85], [-4.01, 6.22, 38.21], [-2.01, 9.05, 38.21], [-5.72, 5.61, 38.21], [-2.3, 6.83, 38.21], [-5.01, 9.04, 36.57], [-1.01, 6.22, 36.57], [-0.72, 8.43, 36.57], [-3.3, 9.66, 36.57], [-4.0, 6.24, 34.97], [-1.99, 9.06, 34.96], [-5.7, 5.61, 35.0], [-2.29, 6.84, 34.93], [-4.98, 8.99, 33.38], [-1.01, 6.24, 33.24], [-0.62, 8.44, 33.38], [-3.31, 9.66, 33.34], [2.02, 6.44, 31.82], [-1.9, 9.07, 31.79], [-5.5, 5.57, 32.05], [-2.31, 7.0, 31.74]], "largest_force_eV_per_A": 0.036}, "run_times": ["structure search with the learned potential PET-MAD and D3 (184 atoms): 255 s on 16 vCPUs (Intel Xeon).", "r²SCAN+rVV10 potentials and edges of a bulk crystal in our DFT code, 2 runs (2 to 4 atoms): 5 to 9 s each on 16 vCPUs (AMD EPYC, Intel Xeon).", "HSE06 band edges of a bulk crystal in our DFT code, 2 runs (2 to 4 atoms): 9 to 11 s each on 16 vCPUs (AMD EPYC, Intel Xeon).", "r²SCAN+rVV10 relaxation of a slab in our DFT code, 3 runs (72 to 184 atoms): 37 to 517 s each on 16 vCPUs (AMD EPYC, Intel Xeon).", "r²SCAN+rVV10 single point of a slab in our DFT code, 3 runs (72 to 184 atoms): 52 to 314 s each on 16 vCPUs (AMD EPYC, Intel Xeon)."]}